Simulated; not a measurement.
{"material": "P2₁/c SrNb₂O₆(010) on I-42m Cu₂ZnGeS₄(110)", "family": "junctions of semiconductors and insulators", "design": {"substrate": "Cu2ZnGeS4", "film": "SrNb2O6", "fit": 1}, "method": "One abrupt interface between two stoichiometric slabs in vacuum, at 0 K, with the film strained to the substrate. Indices are on the axes of each space group's standard setting. Each crystal was relaxed beforehand in r²SCAN+rVV10 in VASP. The learned potential PET-MAD ranked its faces and endings, and with D3 chose the arrangement, and but for magnetic metals and some other magnets set the film's thinning and inner displacements and each slab's far face, which DFT holds as they are. r²SCAN+rVV10 in our DFT code (PAW, 480 eV, dipole correction) relaxed up to 6 Å on each side of the interface, and the same atoms of each slab alone, for up to three pairs of endings. The values are those of the pair with the highest work of separation less the cost of its two cuts, which is the potential's less what the bare slabs gain in DFT. Band edges are those of the unstrained bulk crystals in HSE06, plus any spin–orbit shift from r²SCAN in VASP, lined up by the atoms' potentials in each slab's middle, and followed to the interface along any field there.", "check_against_measurements": {"summary": "The valence offsets were compared with published measurements on 103 pairs, whatever face was measured, and the conduction offsets on 40, many of them derived from measured gaps. They were 0.91 and 0.93 eV off (root mean square). Half of the valence offsets were within 0.38 eV, but 19 missed by over 1 eV, and the worst by 3.9 eV. Sorted afterwards, those with a face that is said to be made neutral by a partly filled plane, or with a warning of a field, did no better than predicting no change, and those with a gap of over 6 eV were about 1.2 eV off. The work and the dipole are unchecked. About a fifth of the library was added after this comparison: most of its magnets, ordered alloys and semimetals, every crystal of over 24 atoms, and those with Pr, Nd or a noble gas.", "properties": {"valence offset": {"bar": "missed, with a mean error in a change of 0.92 eV, against a bar of 0.35 and 1.76 for predicting no change", "least_change_taken_as_resolved": "0.95 eV"}, "conduction offset": {"bar": "missed, with a mean error in a change of 0.70 eV, against a bar of 0.35 and 1.42 for predicting no change", "least_change_taken_as_resolved": "0.95 eV"}}}, "known_limit": "Our DFT code often warns that a k-mesh, which is shifted off Γ, lacks the crystal's symmetry. For 107 bulk crystals with that warning, the HSE06 gaps were within 0.1 eV of VASP's. Its effect on the slabs is untested.", "warnings": ["Only those faces of SrNb₂O₆ that have small cells were tried, so it may have one of lower energy.", "Nothing tests how far the two crystals would react in time, or whether this interface could be grown. Other faces, endings or oxygen contents can give very different values."], "caution": "Some of these results are doubtful; see the notes after them.", "substrate": {"formula": "Cu2ZnGeS4", "space_group": "I-42m", "lattice_lengths_A": [5.262, 5.262, 10.58], "face": "(110)", "cells_in_the_ending": 1, "outer_planes_before_relaxing": "CuS, ZnGeS₂ at 1.9 Å (the cut goes through a plane of Cu₂S₂, and leaves it partly filled, with CuS)", "on_the_relaxed_bare_face": "each element's outermost atom lies at a depth of 0.0 Å for S, 0.7 Å for Cu, 1.9 Å for Ge and 2.5 Å for Zn", "hse06_gap_eV": 1.66, "r2scan_rvv10_gap_without_spin_orbit_coupling_eV": 0.8, "spin_orbit_coupling_included": true, "bare_ionisation_energy_eV": 6.16, "bare_electron_affinity_eV": 4.5}, "film": {"formula": "SrNb2O6", "space_group": "P2_1/c", "lattice_lengths_A": [7.688, 5.586, 11.003], "face": "(010)", "cells_in_the_ending": 1, "outer_planes_before_relaxing": "O₂, O₃ at 0.4 Å, SrNb₂O at 1.0 Å, SrNb₂O at 1.4 Å", "on_the_relaxed_bare_face": "each element's outermost atom lies at a depth of 0.0 Å for O, 0.9 Å for Nb and 1.1 Å for Sr", "note": "The lattice lengths are the unstrained crystal's, and the bare levels the strained film's.", "hse06_gap_eV": 4.51, "r2scan_rvv10_gap_without_spin_orbit_coupling_eV": 3.51, "spin_orbit_coupling_included": true, "bare_ionisation_energy_eV": 7.88, "bare_electron_affinity_eV": 3.36}, "fit": "1 cell of SrNb₂O₆(010) on 2 of Cu₂ZnGeS₄(110), with [100] along [1-10], in 78.7 Å² and 222 atoms; the film is strained by −3.1% and −4.0% in the plane and +3.7% along its normal", "values": {"valence_offset_eV": -2.41, "conduction_offset_eV": 0.44, "work_of_separation_J_per_m2": 0.45, "shortest_distance_across_A": 1.97, "interface_dipole_eV": -0.69, "alignment": "straddling (type I), with the lower conduction edge in Cu₂ZnGeS₄ and the higher valence edge in Cu₂ZnGeS₄"}, "standard_errors": {}, "definitions": {"valence_offset_eV": "The film's valence edge less the substrate's.", "conduction_offset_eV": "The film's conduction edge less the substrate's.", "work_of_separation_J_per_m2": "The energy to part the interface into two relaxed slabs, with the film still strained.", "shortest_distance_across_A": "The shortest distance between an atom of the substrate and one of the film.", "interface_dipole_eV": "How far joining raises the film's levels against the substrate's, from where a common vacuum level puts them."}, "search": ["the learned potential PET-MAD, with D3's dispersion, relaxed 32 placings, and has a work of separation of 0.47 J/m² for this one", "Cu₂ZnGeS₄ ends, before relaxing and in one cell of its face, in CuS, ZnGeS₂ at 1.9 Å (the cut goes through a plane of Cu₂S₂, and leaves it partly filled, with CuS)", "SrNb₂O₆ ends, before relaxing and in one cell of its face, in O₂, O₃ at 0.4 Å, SrNb₂O at 1.0 Å, SrNb₂O at 1.4 Å"], "other_endings": [], "bonding": "shortest distance across 1.97 Å (O–Cu, the film's atom first); contacts within 1.17 times their covalent radii and 0.7 Å of both atoms' shortest: O–Cu 2.5 per nm² at 1.97–2.00 Å, Sr–S 2.5 per nm² at 3.41–3.45 Å", "structure": {"cell_A": [[4.282, 6.087, 0.0], [-8.654, 6.087, 0.0], [0.0, 0.0, 57.6]], "symbols": "Cu S Zn Ge S S S Cu Cu S Zn Ge S S S Cu Cu S Zn Ge S S S Cu Cu S Zn Ge S S S Cu Cu S Zn Ge S S S Cu Cu S Zn Ge S S S Cu Cu S Zn Ge S S S Cu Cu S Zn Ge S S S Cu Cu S Zn Ge S S S Cu Cu S Zn Ge S S S Cu Cu S Zn Ge S S S Cu Cu S Zn Ge S S S Cu O O O O O Sr Nb O Nb Nb O Nb Sr O O O O O O O O O O Sr Nb O Nb Nb O Nb Sr O O O O O O O O O O Sr Nb O Nb Nb O Nb Sr O O O O O O O O O O Sr Nb O Nb Nb O Nb Sr O O O O O O O O O O Sr Nb O Nb Nb O Nb Sr O O O O O O O O O O Sr Nb O Nb Nb O Nb Sr O O O O O O O O O O Sr Nb O Nb Nb O Nb Sr O O O O O", "substrate_atoms": 96, "positions_from_the_learned_potential_A": [[-0.78, 3.65, 7.73], [-1.23, 5.56, 7.0], [1.93, 3.35, 9.5], [-2.18, 6.0, 8.89], [2.1, 5.49, 8.84], [-0.02, 2.22, 9.09], [-1.11, 5.36, 10.82], [1.1, 5.99, 10.8], [-1.1, 3.1, 10.92], [-5.4, 8.33, 10.98], [-2.19, 6.09, 12.76], [-6.51, 9.13, 12.76], [0.0, 2.34, 12.76], [2.08, 5.29, 12.76], [-5.41, 8.36, 14.56], [-1.09, 3.04, 14.62], [1.05, 6.09, 14.62], [-1.09, 5.31, 14.67], [-6.51, 9.13, 16.48], [-2.19, 6.09, 16.48], [2.14, 5.39, 16.48], [-0.06, 2.25, 16.48], [-1.09, 5.31, 18.28], [1.05, 6.09, 18.34], [-1.09, 3.04, 18.34], [-5.41, 8.36, 18.39], [-2.19, 6.09, 20.2], [-6.51, 9.13, 20.2], [0.0, 2.34, 20.2], [2.08, 5.29, 20.2], [-5.41, 8.36, 22.0], [-1.09, 3.04, 22.06], [1.05, 6.09, 22.06], [-1.09, 5.31, 22.12], [2.1, 3.05, 23.89], [-2.2, 6.09, 23.89], [2.15, 5.39, 23.9], [-0.1, 2.25, 23.96], [-1.1, 5.31, 25.69], [0.99, 6.18, 25.69], [-0.96, 2.96, 25.97], [-5.45, 8.36, 25.74], [-0.22, 0.29, 27.29], [-6.4, 9.15, 27.64], [0.09, 2.44, 27.92], [2.03, 5.35, 27.53], [-4.88, 8.86, 29.09], [-4.79, 6.67, 29.39], [-2.96, 9.74, 7.73], [-7.7, 5.56, 7.0], [-4.54, 3.35, 9.5], [-4.36, 12.09, 8.89], [-4.36, 5.49, 8.84], [-2.21, 8.31, 9.09], [-7.57, 5.36, 10.82], [-5.37, 5.99, 10.8], [-3.29, 9.19, 10.92], [1.07, 8.33, 10.98], [-8.65, 6.09, 12.76], [-4.33, 3.04, 12.76], [-2.18, 8.43, 12.76], [-4.39, 5.29, 12.76], [-3.23, 2.27, 14.56], [-3.28, 9.13, 14.62], [-5.42, 6.09, 14.62], [-7.55, 5.31, 14.67], [-0.05, 9.13, 16.48], [-8.65, 6.09, 16.48], [-4.32, 5.39, 16.48], [-2.25, 8.34, 16.48], [-7.55, 5.31, 18.28], [-5.42, 6.09, 18.34], [-3.28, 9.13, 18.34], [-3.23, 2.27, 18.39], [-8.65, 6.09, 20.2], [-0.05, 9.13, 20.2], [-2.18, 8.43, 20.2], [-4.39, 5.29, 20.2], [-3.23, 2.27, 22.0], [-3.28, 9.13, 22.06], [-5.42, 6.09, 22.06], [-7.55, 5.31, 22.12], [-4.3, 3.04, 23.96], [-8.65, 6.09, 23.92], [-4.34, 5.39, 23.94], [-2.24, 8.34, 23.93], [-3.28, 11.39, 25.73], [-5.38, 6.08, 25.86], [-3.27, 9.05, 25.84], [-3.17, 2.34, 25.88], [-2.49, 6.4, 27.15], [-0.06, 9.05, 27.73], [-2.22, 8.54, 27.79], [-4.4, 5.29, 27.78], [0.68, 8.36, 29.69], [1.12, 6.25, 29.3], [3.27, 5.72, 50.6], [1.29, 2.89, 50.6], [-6.88, 6.2, 50.4], [0.87, 7.59, 50.02], [-1.29, 4.52, 50.02], [-3.95, 4.14, 49.44], [-3.77, 10.87, 49.67], [-0.73, 1.87, 48.99], [-5.95, 7.77, 49.67], [0.11, 3.56, 49.34], [-4.6, 9.14, 50.12], [2.25, 6.6, 49.34], [-1.35, 6.85, 49.0], [-4.64, 6.6, 48.88], [-2.22, 10.04, 48.88], [1.23, 5.04, 48.7], [-6.75, 8.28, 48.12], [-4.52, 11.46, 48.12], [-0.25, 8.73, 47.68], [-2.74, 5.19, 47.68], [-2.94, 7.98, 47.43], [2.03, 7.01, 47.16], [-0.35, 3.63, 47.16], [2.55, 4.11, 46.65], [-2.07, 9.57, 46.73], [-0.57, 6.31, 46.59], [-4.15, 6.62, 46.74], [-1.59, 4.69, 46.27], [-5.39, 5.15, 46.64], [0.61, 7.81, 46.27], [0.17, 1.24, 46.43], [-5.21, 7.79, 45.73], [-3.52, 10.18, 45.72], [-2.78, 3.31, 45.58], [-3.07, 6.07, 45.28], [-1.19, 8.75, 45.28], [3.16, 5.61, 44.82], [1.35, 3.04, 44.82], [-7.15, 6.39, 44.47], [0.8, 7.13, 44.36], [-0.9, 4.73, 44.35], [-4.23, 4.33, 43.79], [-3.76, 10.9, 43.77], [-0.93, 2.01, 43.74], [-5.95, 7.78, 43.77], [0.19, 3.54, 43.4], [-4.82, 9.31, 43.43], [2.28, 6.5, 43.4], [-1.53, 6.98, 43.38], [-4.86, 6.59, 42.82], [-2.28, 10.28, 42.81], [1.39, 4.93, 42.7], [-7.1, 8.28, 42.36], [-4.63, 11.8, 42.35], [-0.31, 8.75, 41.92], [-2.78, 5.24, 41.92], [-2.94, 7.97, 41.57], [2.05, 7.23, 41.47], [-0.54, 3.55, 41.45], [-5.85, 10.03, 40.9], [-2.05, 9.54, 40.88], [-0.5, 6.27, 40.84], [-4.14, 6.57, 40.87], [-1.62, 4.74, 40.5], [-5.26, 5.05, 40.53], [0.57, 7.86, 40.5], [0.1, 1.29, 40.48], [-5.22, 7.77, 39.92], [-3.52, 10.17, 39.91], [-2.82, 3.35, 39.8], [-2.98, 6.08, 39.46], [-1.17, 8.65, 39.45], [3.16, 5.61, 39.03], [1.35, 3.04, 39.03], [-7.15, 6.39, 38.67], [0.8, 7.13, 38.57], [-0.9, 4.73, 38.55], [-4.23, 4.33, 38.0], [-3.76, 10.9, 37.98], [-0.93, 2.01, 37.95], [-5.95, 7.78, 37.98], [0.19, 3.54, 37.61], [-4.82, 9.31, 37.64], [2.28, 6.5, 37.61], [-1.53, 6.98, 37.58], [-4.86, 6.59, 37.03], [-2.28, 10.28, 37.01], [1.39, 4.93, 36.91], [-7.1, 8.28, 36.56], [-4.63, 11.8, 36.56], [-0.3, 8.71, 36.11], [-2.75, 5.25, 36.09], [-2.99, 8.01, 35.78], [2.06, 7.23, 35.66], [-0.58, 3.54, 35.66], [-5.84, 10.04, 35.08], [-2.06, 9.58, 35.09], [-0.42, 6.2, 34.93], [-4.16, 6.61, 35.08], [-1.63, 4.72, 34.66], [-5.21, 5.03, 34.73], [0.59, 7.82, 34.68], [0.23, 1.22, 34.77], [-5.38, 7.71, 34.18], [-3.5, 10.31, 34.17], [-2.8, 3.32, 33.98], [-3.0, 6.15, 33.66], [-1.19, 8.66, 33.68], [3.06, 5.82, 33.32], [1.11, 3.18, 33.36], [-7.13, 6.36, 32.79], [0.75, 7.22, 32.67], [-1.1, 4.78, 32.57], [-4.26, 4.32, 32.27], [-3.72, 10.82, 32.1], [-1.13, 2.18, 31.66], [-5.92, 7.74, 32.12], [0.23, 3.59, 31.84], [-4.97, 9.37, 32.25], [2.35, 6.55, 31.82], [-1.7, 7.21, 31.87], [-4.62, 6.62, 31.35], [-2.3, 9.95, 31.39], [1.12, 5.1, 30.95], [1.44, 2.26, 30.92], [3.89, 5.69, 30.83]], "relaxed_positions_A": [[-0.78, 3.65, 7.73], [-1.23, 5.56, 7.0], [1.93, 3.35, 9.5], [-2.18, 6.0, 8.89], [2.1, 5.49, 8.84], [-0.02, 2.22, 9.09], [-1.11, 5.36, 10.82], [1.1, 5.99, 10.8], [-1.1, 3.1, 10.92], [-5.4, 8.33, 10.98], [-2.19, 6.09, 12.76], [-6.51, 9.13, 12.76], [0.0, 2.34, 12.76], [2.08, 5.29, 12.76], [-5.41, 8.36, 14.56], [-1.09, 3.04, 14.62], [1.05, 6.09, 14.62], [-1.09, 5.31, 14.67], [-6.51, 9.13, 16.48], [-2.19, 6.09, 16.48], [2.14, 5.39, 16.48], [-0.06, 2.25, 16.48], [-1.09, 5.31, 18.28], [1.05, 6.09, 18.34], [-1.09, 3.04, 18.34], [-5.41, 8.36, 18.39], [-2.19, 6.09, 20.2], [-6.51, 9.13, 20.2], [0.0, 2.34, 20.2], [2.08, 5.29, 20.2], [-5.41, 8.36, 22.0], [-1.09, 3.04, 22.06], [1.05, 6.09, 22.06], [-1.09, 5.31, 22.12], [2.1, 3.05, 23.89], [-2.2, 6.09, 23.89], [2.14, 5.39, 23.91], [-0.1, 2.26, 23.96], [-1.1, 5.31, 25.7], [0.99, 6.18, 25.7], [-0.97, 2.98, 25.97], [-5.45, 8.37, 25.74], [-0.22, 0.29, 27.32], [-6.39, 9.15, 27.65], [0.09, 2.45, 27.91], [2.03, 5.34, 27.54], [-4.9, 8.85, 29.14], [-4.74, 6.66, 29.42], [-2.96, 9.74, 7.73], [-7.7, 5.56, 7.0], [-4.54, 3.35, 9.5], [-4.36, 12.09, 8.89], [-4.36, 5.49, 8.84], [-2.21, 8.31, 9.09], [-7.57, 5.36, 10.82], [-5.37, 5.99, 10.8], [-3.29, 9.19, 10.92], [1.07, 8.33, 10.98], [-8.65, 6.09, 12.76], [-4.33, 3.04, 12.76], [-2.18, 8.43, 12.76], [-4.39, 5.29, 12.76], [-3.23, 2.27, 14.56], [-3.28, 9.13, 14.62], [-5.42, 6.09, 14.62], [-7.55, 5.31, 14.67], [-0.05, 9.13, 16.48], [-8.65, 6.09, 16.48], [-4.32, 5.39, 16.48], [-2.25, 8.34, 16.48], [-7.55, 5.31, 18.28], [-5.42, 6.09, 18.34], [-3.28, 9.13, 18.34], [-3.23, 2.27, 18.39], [-8.65, 6.09, 20.2], [-0.05, 9.13, 20.2], [-2.18, 8.43, 20.2], [-4.39, 5.29, 20.2], [-3.23, 2.27, 22.0], [-3.28, 9.13, 22.06], [-5.42, 6.09, 22.06], [-7.55, 5.31, 22.12], [-4.3, 3.04, 23.95], [-8.65, 6.09, 23.92], [-4.34, 5.39, 23.94], [-2.24, 8.34, 23.94], [-3.28, 11.39, 25.74], [-5.4, 6.09, 25.84], [-3.27, 9.07, 25.84], [-3.17, 2.34, 25.88], [-2.5, 6.4, 27.14], [-0.05, 9.06, 27.73], [-2.21, 8.54, 27.77], [-4.42, 5.31, 27.77], [0.69, 8.35, 29.69], [1.12, 6.24, 29.3], [3.27, 5.71, 50.62], [1.29, 2.89, 50.62], [-6.88, 6.2, 50.42], [0.87, 7.59, 50.04], [-1.29, 4.52, 50.04], [-3.95, 4.14, 49.46], [-3.76, 10.87, 49.69], [-0.73, 1.87, 49.01], [-5.95, 7.77, 49.69], [0.11, 3.56, 49.36], [-4.6, 9.14, 50.14], [2.25, 6.6, 49.36], [-1.35, 6.85, 49.02], [-4.64, 6.6, 48.9], [-2.22, 10.04, 48.9], [1.23, 5.04, 48.73], [-6.75, 8.28, 48.15], [-4.52, 11.46, 48.15], [-0.25, 8.73, 47.7], [-2.74, 5.19, 47.7], [-2.94, 7.97, 47.45], [2.03, 7.01, 47.18], [-0.35, 3.62, 47.18], [2.55, 4.11, 46.67], [-2.07, 9.57, 46.76], [-0.57, 6.3, 46.61], [-4.15, 6.62, 46.76], [-1.59, 4.69, 46.29], [-5.39, 5.15, 46.66], [0.61, 7.81, 46.3], [0.17, 1.24, 46.45], [-5.21, 7.79, 45.75], [-3.52, 10.18, 45.75], [-2.78, 3.31, 45.6], [-3.07, 6.07, 45.3], [-1.19, 8.74, 45.3], [3.16, 5.61, 44.84], [1.35, 3.04, 44.84], [-7.15, 6.39, 44.49], [0.8, 7.13, 44.38], [-0.9, 4.73, 44.37], [-4.23, 4.33, 43.81], [-3.76, 10.9, 43.79], [-0.93, 2.01, 43.76], [-5.95, 7.78, 43.79], [0.19, 3.53, 43.42], [-4.82, 9.31, 43.45], [2.28, 6.5, 43.42], [-1.53, 6.98, 43.4], [-4.86, 6.59, 42.84], [-2.28, 10.28, 42.83], [1.39, 4.93, 42.73], [-7.1, 8.28, 42.38], [-4.63, 11.8, 42.37], [-0.31, 8.75, 41.94], [-2.78, 5.24, 41.94], [-2.94, 7.97, 41.59], [2.05, 7.23, 41.49], [-0.54, 3.55, 41.48], [-5.85, 10.03, 40.92], [-2.05, 9.54, 40.9], [-0.5, 6.26, 40.86], [-4.14, 6.57, 40.89], [-1.62, 4.74, 40.52], [-5.26, 5.05, 40.55], [0.57, 7.86, 40.52], [0.1, 1.29, 40.5], [-5.22, 7.77, 39.95], [-3.52, 10.17, 39.93], [-2.81, 3.34, 39.83], [-2.98, 6.08, 39.48], [-1.17, 8.65, 39.47], [3.16, 5.61, 39.05], [1.35, 3.04, 39.05], [-7.15, 6.39, 38.69], [0.8, 7.13, 38.59], [-0.9, 4.73, 38.58], [-4.23, 4.33, 38.02], [-3.76, 10.9, 38.0], [-0.93, 2.01, 37.97], [-5.95, 7.78, 38.0], [0.19, 3.53, 37.63], [-4.82, 9.31, 37.66], [2.28, 6.5, 37.63], [-1.53, 6.98, 37.6], [-4.86, 6.59, 37.05], [-2.28, 10.28, 37.04], [1.39, 4.93, 36.93], [-7.1, 8.28, 36.58], [-4.63, 11.8, 36.58], [-0.31, 8.72, 36.13], [-2.76, 5.25, 36.1], [-2.99, 8.01, 35.8], [2.06, 7.24, 35.69], [-0.58, 3.53, 35.69], [-5.86, 10.04, 35.08], [-2.05, 9.58, 35.12], [-0.42, 6.19, 35.01], [-4.15, 6.6, 35.11], [-1.61, 4.72, 34.67], [-5.22, 5.03, 34.74], [0.59, 7.82, 34.7], [0.24, 1.21, 34.79], [-5.37, 7.7, 34.21], [-3.5, 10.31, 34.21], [-2.8, 3.32, 34.0], [-2.99, 6.14, 33.68], [-1.18, 8.64, 33.7], [3.08, 5.82, 33.33], [1.11, 3.14, 33.36], [-7.11, 6.35, 32.81], [0.76, 7.19, 32.72], [-1.05, 4.78, 32.65], [-4.28, 4.33, 32.31], [-3.73, 10.82, 32.13], [-1.15, 2.2, 31.68], [-5.92, 7.74, 32.14], [0.24, 3.58, 31.84], [-5.0, 9.39, 32.3], [2.35, 6.55, 31.83], [-1.73, 7.22, 31.87], [-4.6, 6.63, 31.38], [-2.32, 9.93, 31.44], [1.12, 5.12, 30.96], [1.44, 2.25, 30.94], [3.89, 5.69, 30.85]], "largest_force_eV_per_A": 0.077}, "notes_on_the_results": {"warnings": ["Cu₂ZnGeS₄'s bare levels, and so the dipole, are those of its partly filled plane, and may be far from a real surface's. So may the line-up, where the crystals hardly bond."]}, "run_times": ["structure search with the learned potential PET-MAD and D3 (222 atoms): 920 s on 16 vCPUs (AMD EPYC).", "r²SCAN+rVV10 potentials and edges of a bulk crystal in our DFT code, 2 runs (8 to 36 atoms): 7 to 17 s each on 16 vCPUs (AMD EPYC).", "HSE06 band edges of a bulk crystal in our DFT code (8 atoms): 18 s on 16 vCPUs (AMD EPYC).", "HSE06 band edges of a bulk crystal in our DFT code (36 atoms): 12 s on 60 vCPUs (AMD EPYC).", "r²SCAN+rVV10 relaxation of a slab in our DFT code, 3 runs (96 to 222 atoms): 91 to 707 s each on 16 vCPUs (AMD EPYC, Intel Xeon).", "r²SCAN+rVV10 single point of a slab in our DFT code, 3 runs (96 to 222 atoms): 63 to 464 s each on 16 vCPUs (AMD EPYC)."]}